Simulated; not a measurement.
{"formula": "Ra2OIF", "space_group": "C2/m", "property": "orbital make-up of the electronic states", "method": {"name": "r²SCAN+rVV10, with Löwdin's projections of the states", "program": "our DFT code", "known_error": "In our tests on 61 crystals, our DFT code and VASP agreed within 0.05 eV on a centre and 1 point on a share nine times in ten, but another choice of orbitals often changes a share by 10 to 60% of itself, and typically moves a centre by 0.1 eV, or by 0.3 for an early metal's d and 0.7 for a metal's p."}, "notes": ["Our DFT code projects the states on free atoms' orbitals, made orthogonal by Löwdin's method, and our own script averages over energy, so counts and shares are approximate.", "A shell's centre is the mean energy of the middle 80% of its filled states, over all its element's atoms, and its marks are the means around their 10% and 90% points. Its count includes its share of the bonds, so a formally empty shell has one too.", "What a shell has below the lowest energy that is counted, as in the 2s bands of N, O and F, is left out, so its count can be short.", "Energies are from the valence-band top, and states are counted down to −12 eV. A shell may have gaps between its marks, so its centre is a mean and needn't be a level. Weight in a distant band can pull a mark far out, and the centre too.", "The shares of the highest filled and the lowest empty state are means over any states that are degenerate with them. Those within 0.3 eV can differ, since a flatter band nearby can outweigh that state.", "The empty d shell of Ra is projected on for the shares, and not for the counts.", "The d shell of Ra is wide enough to take in part of the neighbours' states, so its weight in the filled states can be too high.", "These states are calculated without spin–orbit coupling, which would split I 5p.", "The remaining notes are on the crystal's structure and ground state.", "Nearly all the compounds of Ra from which the hull is built are copies of like elements' compounds, so a missing competing phase is likelier than usual.", "The gap in r²SCAN+rVV10 is typically 20 to 30% too narrow, by our tests."], "caution": "Some of these results are doubtful; see the notes after them.", "values": {"filled_shells": {"O 2p": {"electrons_per_atom": 5.5, "centre_eV": -0.43, "lower_mark_eV": -1.8, "upper_mark_eV": -0.1}, "I 5p": {"electrons_per_atom": 5.7, "centre_eV": -1.97, "lower_mark_eV": -2.5, "upper_mark_eV": -1.4}, "F 2p": {"electrons_per_atom": 5.8, "centre_eV": -4.04, "lower_mark_eV": -5.3, "upper_mark_eV": -3.8}}, "shares_within_0.3_eV_of_the_valence_band_top_percent": {"O 2p": 80, "Ra 6d": 10, "I 5p": 2, "F 2p": 1, "the rest": 7}, "shares_within_0.3_eV_of_the_conduction_band_bottom_percent": {"Ra 6d": 19, "O 2p": 2, "I 5p": 2, "F 2p": 1, "the rest": 76}, "shares_of_the_highest_filled_state_percent": {"O 2p": 81, "Ra 6d": 7, "F 2p": 1, "the rest": 10}, "shares_of_the_lowest_empty_state_percent": {"Ra 6d": 15, "O 2p": 1, "F 2p": 1, "the rest": 82}}, "structure": {"cell": {"a": 14.601, "b": 4.456, "c": 10.944, "beta": 120.28}, "sites": [["Ra", "4i", 0.0377, 0, 0.3064], ["Ra", "4i", 0.3478, 0, 0.9384], ["O", "4i", 0.4668, 0, 0.8229], ["I", "4i", 0.33, 0, 0.3643], ["F", "4i", 0.1528, 0, 0.9293]], "relaxed_in": "r²SCAN+rVV10", "starting_structure": "a guess, made by putting other elements into another crystal's structure, with its cell estimated from like compounds, by learned potentials and a fit to DFT's volumes"}, "ground_state": {"method": "r²SCAN+rVV10", "program": "our DFT code", "energy_above_hull_meV_per_atom": 0, "magnetic_order": "none"}, "notes_on_the_results": {"notes": ["The rest of the states lies in shells that aren't named, such as most elements' outer s, or in no orbital, as between the atoms. At the conduction-band bottom it is so large that the named shells are a poor description. Most metals' empty p shells aren't projected on, so their neighbours' counts and shares take in part of that weight."]}, "run_times": {"this_property": ["Our DFT code, r²SCAN+rVV10 single point with density of states, 2 runs (10 atoms, 6×6×6 k-mesh, 14×14×14 k-mesh for the density of states): 76 s to 3.7 min each on 16 vCPUs.", "Of these, the runs added for the analysis of the shells (methods run: r²SCAN+rVV10) used 20 vCPU-minutes.", "Of these, the runs added for the analysis of the band edges (methods run: r²SCAN+rVV10) used 59 vCPU-minutes.", "A calculation may also rest on runs that weren't added for it."]}}